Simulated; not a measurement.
{"film": "amorphous In–Ga–Zn oxide (In:Ga:Zn = 1:2:1)", "defect": "one H in an oxygen vacancy", "series": "Single H atoms in oxygen vacancies in amorphous In–Ga–Zn oxide (In:Ga:Zn = 1:2:1), from site to site", "method": "Plane-wave PAW DFT in our DFT code, at the one k-point (¼, ¼, ¼) and at the film's own fixed lattice. r²SCAN found the structures, with the middle of a smooth cutoff at 330 eV in the searches and then at 540 eV. HSE06, DD-PBE0 and HISS are single points at those structures, at 510 eV. DD-PBE0 has 1/ε∞ = 0.287 of exact exchange, by the film's calculated ε∞, and HISS is a double range-separated hybrid. An even number of electrons was relaxed without spin, and then tested for a lower magnetic state in r²SCAN, but in the hybrids only at saddles with a narrow gap. \"HSE06, relaxed\" is no single point, but has each structure converged again in HSE06. At each charge DFT relaxed starting structures about the site, and for a full shell that stayed there a learned potential proposed more. The lowest form at the site was taken, which needn't be the lowest in the cell. Where hops were searched, it then settled, step by step, into any lower minimum that it reaches with its electrons kept, either over less than 0.2 eV or, if that minimum is no hop away, by a way no higher than its lowest hop. Values are for the settled form unless they say otherwise. Only forms with the H on metal were searched, and a hydroxyl beside trapped electrons may lie lower. Further electrons count as the defect's if a metal within 4.2 Å of the H has a good share of them, so their trap may be a new bond beside it. Some starts at −1 moved metals or an O by 1 to 3 Å to make room for one, and how fast such a form arises is unknown. The learned potential followed up only the first round of those starts, and only where that gave a new or lower form. A hop moves an O or H by over 1.5 Å to another site, or changes what an H is bonded to. It keeps any trapped electrons at every minimum and saddle on its way, and in r²SCAN has a barrier back of at least 0.15 eV. Its barrier is r²SCAN's highest saddle over the start, with no zero-point energy or correction for images. Where it has several, those within 0.1 eV of that one were tested too, and some lower ones, as where its prefactor is large. Its rate adds the waiting time over any of them that lengthens the wait by a quarter or more in some method. An untested one may still be the slowest. A rate is along that one way, and counts no time in any minimum but the start. A hop's end may fall further. A single hop may be undone, so these aren't the activation energies of diffusion. Climbing-image nudged elastic bands (NEBs) ran towards the likeliest neighbouring minima. A saddle was sought at each hump, and any that converged was relaxed down both sides, until saddles, or NEBs with no hump, joined the two ends, or a few rounds had run. The lowest hops found are given, with each sort of end in turn. Rates are from harmonic transition-state theory with quantum modes and no thermal expansion, times Skodje and Truhlar's tunnelling factor for a parabolic barrier. A prefactor is one saddle's rate divided by exp(−barrier/kT), so it includes the zero-point energy, which the barrier leaves out. Every method's rate has r²SCAN's prefactor, in which any other mode within 15 cm⁻¹ of zero counts as 15. The modes are the whole cell's, at the lower cutoff. Structures and charges are r²SCAN's. In, Ga and Zn count as bonded to O within 2.65, 2.35 and 2.5 Å, and to H within 2.45, 2.2 and 2.25. A bond to O is broken or made if it passes that by 0.15 Å on both sides. Coordinates are in Å from the O, the vacant site, the H or the middle of two H.", "film's_making": "The film is modelled by 8 cubic, periodic and stoichiometric cells of 171 atoms, with no surface and no hydrogen of their own. A learned potential cooled each from a melt, at 10 K/ps from 1,900 to 700 K, at no pressure. r²SCAN relaxed the cells to zero pressure, though a cube keeps a shear stress of about 1 GPa, and aged them: it put a vacancy (neutral, and +2) or a proton at each O, or a hydride beside each metal atom, relaxed, undid that and relaxed again, and kept any form that was over 0.04 eV lower with no O–O or metal–metal bond. A wider search can still find lower ones. A sputtered or ALD film isn't made so, and its structure may differ.", "known_errors": "At 34 sites r²SCAN's search was repeated with twice the effort and another seed. Of their 50 lowest barriers, 37 stayed within 0.05 eV. The rest moved by a median of 24%, and three several-fold, mostly as the defect began in another form. At the full cutoff and with opposite finite differences, 12 hops' r²SCAN prefactors moved by 0.08 of a decade (root mean square; 20%), but the harmonic approximation itself wasn't tested. Converged again in cells eight times as large, in r²SCAN at the lower cutoff, 61 barriers moved by 0.10 eV (root mean square; 12% of their mean), and most where the defect rearranges the film widely. Nine more had saddles whose filled level lay over r²SCAN's conduction edge or within 0.3 eV of it, and at least four of those ionised. Even with their electrons kept at the defect, the nine fell by 25% on average (17% in HSE06 at those structures), and two by over 75%. At the same structures, 31 r²SCAN barriers differed in VASP by 0.05 eV (root mean square; 6%). Against the RPA at the same structures, 36 barriers of defects with H were on average 12% lower in r²SCAN, and 7 to 8% in HSE06 and DD-PBE0, while HISS's scattered by 12%. For 24 of bare vacancies, the root mean square difference was 5% in HSE06 and DD-PBE0, 10% in r²SCAN and 14% in HISS.", "lab_check": "We found no measured barrier or rate that is known to be this defect's, so these values are unchecked. Models of films' anneals and transistors' drift that were built on like calculations have missed their tests against measurements.", "cell": {"atoms": "In18 Ga36 Zn18 O99", "side_Å": 12.97, "film's_density_g/cm³": 5.66}, "site": "cell 4, site 81 (In3Ga), an O that was chosen at random, apart from its cell's others", "charges": [{"charge": "+1", "start": {"vacant_O_site_in_the_perfect_film": {"its_metals_(and_how_many_O_each_has)": "Ga at 1.89 Å (4 O), In at 2.14 Å (6 O), In at 2.18 Å (5 O), In at 2.47 Å (6 O)", "Bader_charge_e": -1.3, "electron's_potential_energy_over_the_mean_at_O_eV": -0.37}, "hydrogen_is": "H on metal", "hydrogen": [{"nearest_O_Å": 2.546, "its_metals": "In at 1.81 Å (4 O)", "Bader_charge_e": -0.44}]}, "search": "51 relaxations at neighbouring places, 32 NEBs and 34 saddles", "ionising": "It can give electrons to the conduction band, as it becomes a hydroxyl. In r²SCAN the lowest such way found has its top 1.44 eV over the start. That is only an upper bound, and has no rate, since the band lies well over its true edge at this k-point.", "hops": [{"hop": "from H on metal to a hydroxyl", "saddles_on_the_way": 2, "H_moves_Å": [2.74], "film's_change": {"furthest_move": "O by 1.27 Å", "move_over_0.5_Å": "2 O and 1 In", "bonds_broken": "1 In–O", "bonds_made": "2 Zn–O"}, "saddle": {"its_unstable_mode_moves_most": "H", "hydrogen": [{"nearest_O_Å": 1.383, "next_O_Å": 2.76, "between_those_O_Å": 3.66, "nearest_O's_metals": "Ga at 1.87 Å (4 O), Zn at 2.00 Å (4 O), In at 2.19 Å (5 O)", "its_metals": "In at 1.89 Å (3 O), Ga at 2.12 Å (4 O)", "Bader_charge_e": 0.03}], "atoms_within_3.5_Å_of_the_moving_H_xyz": "H 0.00 0.00 0.00; O 0.46 -1.26 0.32; In -0.66 1.63 -0.67; Ga 1.41 -0.24 1.56; O -0.16 0.82 -2.63; In -1.18 -2.56 0.96; Zn 1.89 -2.27 -0.65; O 0.68 1.00 2.80; O -2.18 -0.27 2.14; O -2.73 1.36 -0.54; Ga 1.70 0.65 -2.51; O -2.56 -1.79 -0.39; O 1.96 2.13 -1.41; O 2.49 -0.85 -1.86; O 3.01 0.62 1.27; In -1.37 1.50 2.71", "imaginary_wavenumber_cm⁻¹": 1009}, "end": {"hydrogen_is": "a hydroxyl", "hydrogen": [{"nearest_O_Å": 0.974, "next_O_Å": 2.35, "between_those_O_Å": 3.18, "nearest_O's_metals": "Zn at 1.95 Å (4 O), In at 2.21 Å (5 O), Ga at 2.24 Å (4 O)", "Bader_charge_e": 0.6}], "trapped_electrons": {"of_the_highest_filled_level": "In with 3 O has 22% (and gains 0.73 e), Ga with 4 O has 16% (and gains 0.43 e)", "closest_of_those_metals": "In–Ga at 2.78 Å, against 3.59 in the perfect film"}}, "end_over_the_start_eV": {"r²SCAN": -0.19, "HSE06": -0.19, "DD-PBE0": -0.14, "HISS": 0.05, "HSE06, relaxed": -0.2}, "barrier_eV": {"r²SCAN": 0.93, "HSE06": 1.0, "DD-PBE0": 1.05, "HISS": 1.24, "HSE06, relaxed": 1.0}, "barrier's_range_across_methods": {"eV": 0.31, "percent_of_their_mean": 29}, "zero-point_change_eV": -0.08, "rates": {"100 °C": {"prefactor_THz": 1200.0, "log10_of_the_rate_per_second": {"r²SCAN": 2.5, "HSE06": 1.6, "DD-PBE0": 0.9, "HISS": -1.6, "HSE06, relaxed": 1.6}, "range_in_decades": 4.1, "H's_rate_over_D's": 2.4}, "250 °C": {"prefactor_THz": 560.0, "log10_of_the_rate_per_second": {"r²SCAN": 5.8, "HSE06": 5.2, "DD-PBE0": 4.6, "HISS": 2.8, "HSE06, relaxed": 5.1}, "range_in_decades": 3.0, "H's_rate_over_D's": 1.8}, "400 °C": {"prefactor_THz": 420.0, "log10_of_the_rate_per_second": {"r²SCAN": 7.6, "HSE06": 7.2, "DD-PBE0": 6.7, "HISS": 5.3, "HSE06, relaxed": 7.1}, "range_in_decades": 2.3, "H's_rate_over_D's": 1.6}}}, {"hop": "from H on metal to a hydroxyl", "saddles_on_the_way": 1, "H_moves_Å": [2.51], "film's_change": {"furthest_move": "O by 1.25 Å", "move_over_0.5_Å": "4 O and 1 In", "bonds_broken": "3 In–O and 1 Ga–O", "bonds_made": "1 In–O and 1 Zn–O"}, "saddle": {"its_unstable_mode_moves_most": "H", "hydrogen": [{"nearest_O_Å": 1.347, "next_O_Å": 2.5, "between_those_O_Å": 3.07, "nearest_O's_metals": "Ga at 1.91 Å (4 O), In at 2.09 Å (4 O), In at 2.45 Å (6 O)", "its_metals": "In at 1.87 Å (3 O), In at 2.45 Å (4 O)", "Bader_charge_e": 0.06}], "atoms_within_3.5_Å_of_the_moving_H_xyz": "H 0.00 0.00 0.00; O -0.67 0.68 0.95; In 0.16 -0.79 -1.69; In -0.22 -0.87 2.28; O -1.85 -1.25 -1.14; In 1.22 2.15 0.42; Ga -2.29 1.32 0.16; O 1.09 1.79 -1.72; O -1.87 1.65 -1.62; O 1.81 -1.36 2.15; O -0.97 -2.64 1.66; O 1.61 1.75 2.46; Ga -0.47 2.82 -1.94", "imaginary_wavenumber_cm⁻¹": 1133}, "end": {"hydrogen_is": "a hydroxyl", "hydrogen": [{"nearest_O_Å": 1.04, "next_O_Å": 1.46, "between_those_O_Å": 2.5, "nearest_O's_metals": "Ga at 1.91 Å (4 O), In at 2.18 Å (5 O), In at 2.61 Å (6 O)", "Bader_charge_e": 0.62}], "trapped_electrons": {"of_the_highest_filled_level": "In with 3 O has 32% (and gains 0.96 e), Ga with 4 O has 6% (and gains 0.12 e)", "closest_of_those_metals": "In–Ga at 2.87 Å, against 3.59 in the perfect film"}}, "end_over_the_start_eV": {"r²SCAN": -0.1, "HSE06": -0.18, "DD-PBE0": -0.13, "HISS": 0.02, "HSE06, relaxed": -0.2}, "barrier_eV": {"r²SCAN": 1.31, "HSE06": 1.33, "DD-PBE0": 1.37, "HISS": 1.49, "HSE06, relaxed": 1.32}, "barrier's_range_across_methods": {"eV": 0.18, "percent_of_their_mean": 13}, "zero-point_change_eV": -0.04, "rates": {"100 °C": {"prefactor_THz": 290.0, "log10_of_the_rate_per_second": {"r²SCAN": -3.2, "HSE06": -3.4, "DD-PBE0": -4.0, "HISS": -5.6, "HSE06, relaxed": -3.3}, "range_in_decades": 2.4, "H's_rate_over_D's": 2.7}, "250 °C": {"prefactor_THz": 160.0, "log10_of_the_rate_per_second": {"r²SCAN": 1.6, "HSE06": 1.4, "DD-PBE0": 1.0, "HISS": -0.1, "HSE06, relaxed": 1.5}, "range_in_decades": 1.7, "H's_rate_over_D's": 1.9}, "400 °C": {"prefactor_THz": 120.0, "log10_of_the_rate_per_second": {"r²SCAN": 4.3, "HSE06": 4.2, "DD-PBE0": 3.8, "HISS": 3.0, "HSE06, relaxed": 4.2}, "range_in_decades": 1.3, "H's_rate_over_D's": 1.7}}}, {"hop": "H moves among the metals", "saddles_on_the_way": 1, "H_moves_Å": [4.37], "film's_change": {"furthest_move": "O by 0.84 Å", "move_over_0.5_Å": "3 O, 1 Ga and 1 In", "bonds_broken": "2 In–O and 2 Ga–O", "bonds_made": "2 In–O and 1 Ga–O"}, "saddle": {"its_unstable_mode_moves_most": "H", "hydrogen": [{"nearest_O_Å": 2.29, "its_metals": "Ga at 1.84 Å (4 O), In at 2.17 Å (5 O), In at 2.33 Å (4 O)", "Bader_charge_e": -0.5}], "atoms_within_3.5_Å_of_the_moving_H_xyz": "H 0.00 0.00 0.00; Ga 1.83 0.11 -0.10; In -0.27 -2.03 -0.72; O 1.38 -0.95 -1.56; In -0.63 1.88 1.22; O 1.41 1.48 1.30; O -2.13 0.56 1.07; O 2.26 -1.20 1.14; O -1.76 -1.20 -1.94; In -2.90 0.18 -0.85; O -2.01 -2.29 0.65; In -1.90 -1.07 2.39; O -0.07 -0.56 3.22; O -2.16 1.79 -1.98", "imaginary_wavenumber_cm⁻¹": 220}, "end": {"hydrogen_is": "H on metal", "hydrogen": [{"nearest_O_Å": 2.506, "its_metals": "In at 1.83 Å (4 O), In at 2.27 Å (5 O)", "Bader_charge_e": -0.43}]}, "end_over_the_start_eV": {"r²SCAN": 0.67, "HSE06": 0.68, "DD-PBE0": 0.68, "HISS": 0.73, "HSE06, relaxed": 0.68}, "barrier_eV": {"r²SCAN": 1.41, "HSE06": 1.46, "DD-PBE0": 1.48, "HISS": 1.57, "HSE06, relaxed": 1.46}, "barrier's_range_across_methods": {"eV": 0.16, "percent_of_their_mean": 11}, "zero-point_change_eV": -0.02, "rates": {"100 °C": {"prefactor_THz": 8.1, "log10_of_the_rate_per_second": {"r²SCAN": -6.2, "HSE06": -6.8, "DD-PBE0": -7.1, "HISS": -8.3, "HSE06, relaxed": -6.8}, "range_in_decades": 2.1, "H's_rate_over_D's": 1.3}, "250 °C": {"prefactor_THz": 7.6, "log10_of_the_rate_per_second": {"r²SCAN": -0.7, "HSE06": -1.2, "DD-PBE0": -1.4, "HISS": -2.2, "HSE06, relaxed": -1.2}, "range_in_decades": 1.5, "H's_rate_over_D's": 1.2}, "400 °C": {"prefactor_THz": 7.3, "log10_of_the_rate_per_second": {"r²SCAN": 2.3, "HSE06": 2.0, "DD-PBE0": 1.8, "HISS": 1.1, "HSE06, relaxed": 1.9}, "range_in_decades": 1.2, "H's_rate_over_D's": 1.2}}}]}], "note_on_the_runs": "A run of rough relaxations has up to four, with the time of all and the steps of the longest.", "run_times": ["rough r²SCAN relaxations of a search, in our DFT code, 17 runs (171 atoms): 281 to 628 s each on 8 vCPUs (AMD EPYC).", "rough r²SCAN bands, with their saddles and descents, in our DFT code, 32 runs (171 atoms): 150 to 3,758 s each on 8 vCPUs (AMD EPYC, Intel Xeon).", "r²SCAN saddle search and single point, in our DFT code, 4 runs (171 atoms): 327 to 561 s each on 8 vCPUs (AMD EPYC).", "single points in HSE06, DD-PBE0, HISS, with the search for lower states, in our DFT code, 6 runs (171 atoms): 39 to 73 s each on one H200.", "HSE06 saddle search and single point, in our DFT code, 3 runs (171 atoms): 26 to 28 s each on one H200.", "r²SCAN relaxation and single point, in our DFT code, 3 runs (171 atoms): 250 to 300 s each on 8 vCPUs (AMD EPYC).", "HSE06 relaxation and single point, in our DFT code, 3 runs (171 atoms): 25 to 35 s each on one H200.", "the whole cell's rough r²SCAN force constants, by finite differences, in our DFT code, 4 runs (171 atoms): 167 to 228 s each on one H200."]}